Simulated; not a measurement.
{"material": "Pnma PdSi(011) on Pbcn Rh₂O₃(010)", "family": "metals on semiconductors and insulators", "design": {"substrate": "Rh2O3", "film": "PdSi", "fit": 1}, "method": "One abrupt interface between two stoichiometric slabs in vacuum, at 0 K, with the film strained to the substrate. Indices are on the axes of each space group's standard setting. Each crystal was relaxed beforehand in r²SCAN+rVV10 in VASP. The learned potential PET-MAD ranked its faces and endings, and with D3 chose the arrangement, and but for magnetic metals and some other magnets set the film's thinning and inner displacements and each slab's far face, which DFT holds as they are. r²SCAN+rVV10 in our DFT code (PAW, 480 eV, dipole correction) relaxed up to 6 Å on each side of the interface, and the same atoms of each slab alone, for up to three pairs of endings. The values are those of the pair with the highest work of separation less the cost of its two cuts, which is the potential's less what the bare slabs gain in DFT. Band edges are those of the unstrained bulk crystals in HSE06, plus any spin–orbit shift from r²SCAN in VASP, lined up by the atoms' potentials in each slab's middle, and followed to the interface along any field there.", "check_against_measurements": {"summary": "The barriers were compared with published measurements on 249 pairs, whatever face was measured and with a pair's two barriers related by its measured gap, and were 0.45 eV off for electrons and 0.53 for holes (root mean square), with the largest misses on wide gaps. Their differences between two substrates under one metal beat predicting none, though for electrons only narrowly without the gaps of over 5 eV, but those between two metals on one substrate didn't: they were 0.44 eV off against 0.38, though 70% of those measured at 0.2 eV or more had the right sign. The works were compared with those of 62 pairs, mostly from liquid drops on ceramics or glass and then raised by 28% (the median by which the solid metals' calculated surface energies exceed their liquids' measured surface tensions), and were 0.76 J/m² too high on average, most of all on nitrides, SiC and diamond, and their differences were worse than predicting none (1.04 against 0.54 J/m²). The dipole is unchecked. Where two metals' barriers were calculated to differ by 0.65 eV or more, the measured difference was typically a third of that, so a ranking of metals is the calculation's, and may not hold in real contacts. The 25 electron barriers that were calculated at 0.6 eV or less, with 1.5 eV or more for holes, were 0.5 eV too low on average. About a fifth of the library was added after this comparison: most of its magnets, ordered alloys and semimetals, every crystal of over 24 atoms, and those with Pr, Nd or a noble gas. Eleven electron barriers with those metals, seven of them Cr's, were then 0.77 eV off, or 0.43 without Cr on BN, which was 2.2 eV too low. Three more were stopped unfinished.", "properties": {"electron barrier": {"bar": "missed, with an error in a change of substrate of 0.63 eV, against a bar of 0.40 and 1.31 for predicting no change", "least_change_taken_as_resolved": "0.65 eV"}, "hole barrier": {"bar": "missed, with an error in a change of substrate of 0.80 eV, against a bar of 0.40 and 1.71 for predicting no change", "least_change_taken_as_resolved": "0.8 eV"}}, "failed": {"a barrier's change between two metals on one substrate": "an error of 0.44 eV, against a bar of 0.40 and 0.38 for predicting no change", "work of separation": "an error in a change of 1.04 J/m², against a bar of 0.45 and 0.54 for predicting no change"}}, "known_limit": "Against measurements of liquid metals on crystals with a gap, this method's works of separation did worse than predicting no change. They are those of ideal, clean faces, and can be many times the measured ones, above all on diamond, SiC and nitrides.", "warnings": ["Nothing tests how far the two crystals would react in time, or whether this interface could be grown. Other faces, endings or oxygen contents can give very different values."], "caution": "Some of these results are doubtful; see the notes after them.", "substrate": {"formula": "Rh2O3", "space_group": "Pbcn", "lattice_lengths_A": [7.244, 5.177, 5.38], "face": "(010)", "cells_in_the_ending": 1, "outer_planes_before_relaxing": "O₃, Rh₄ at 1.0 Å, O₃ at 1.9 Å, O₃ at 2.8 Å", "on_the_relaxed_bare_face": "each element's outermost atom lies at a depth of 0.0 Å for O and 0.9 Å for Rh", "hse06_gap_eV": 2.56, "r2scan_rvv10_gap_without_spin_orbit_coupling_eV": 0.99, "spin_orbit_coupling_included": true, "bare_ionisation_energy_eV": 7.21, "bare_electron_affinity_eV": 4.65}, "film": {"formula": "PdSi", "space_group": "Pnma", "lattice_lengths_A": [5.599, 3.411, 6.148], "face": "(011)", "cells_in_the_ending": 1, "outer_planes_before_relaxing": "Si₂, Pd₂ at 0.8 Å, Pd₂ at 1.1 Å, Si₂ at 1.9 Å", "on_the_relaxed_bare_face": "each element's outermost atom lies at a depth of 0.0 Å for Si and 0.8 Å for Pd", "note": "The lattice lengths are the unstrained crystal's, and the bare levels the strained film's.", "bare_work_function_eV": 4.91}, "fit": "1 cell of PdSi(011) on 1 of Rh₂O₃(010), with [100] along [001], in 39.0 Å² and 122 atoms; the film is strained by +3.0% and −3.9% in the plane and +0.6% along its normal", "values": {"electron_barrier_eV": 1.01, "hole_barrier_eV": 1.55, "work_of_separation_J_per_m2": 3.21, "shortest_distance_across_A": 1.69, "interface_dipole_eV": -0.75}, "standard_errors": {}, "definitions": {"electron_barrier_eV": "The substrate's conduction edge less the Fermi level.", "hole_barrier_eV": "The Fermi level less the substrate's valence edge.", "work_of_separation_J_per_m2": "The energy to part the interface into two relaxed slabs, with the film still strained.", "shortest_distance_across_A": "The shortest distance between an atom of the substrate and one of the film.", "interface_dipole_eV": "How far joining raises the film's levels against the substrate's, from where a common vacuum level puts them."}, "search": ["the learned potential PET-MAD, with D3's dispersion, relaxed 32 placings, and has a work of separation of 3.19 J/m² for this one", "Rh₂O₃ ends, before relaxing and in one cell of its face, in O₃, Rh₄ at 1.0 Å, O₃ at 1.9 Å, O₃ at 2.8 Å", "PdSi ends, before relaxing and in one cell of its face, in Si₂, Pd₂ at 0.8 Å, Pd₂ at 1.1 Å, Si₂ at 1.9 Å"], "other_endings": [], "bonding": "shortest distance across 1.69 Å (Si–O, the film's atom first); contacts within 1.17 times their covalent radii and 0.7 Å of both atoms' shortest: Si–O 7.7 per nm² at 1.69–1.72 Å, Si–Rh 2.6 per nm² at 2.32 Å, Pd–Rh 5.1 per nm² at 3.06–3.12 Å", "structure": {"cell_A": [[5.38, 0.0, 0.0], [0.0, 7.244, 0.0], [0.0, 0.0, 48.0]], "symbols": "O O O Rh Rh Rh Rh O O O O O O Rh Rh Rh Rh O O O O O O Rh Rh Rh Rh O O O O O O Rh Rh Rh Rh O O O O O O Rh Rh Rh Rh O O O O O O Rh Rh Rh Rh O O O O O O Rh Rh Rh Rh O O O O O O Rh Rh Rh Rh O O O O O O Rh Rh Rh Rh O O O Si Si Pd Pd Pd Pd Si Si Si Si Pd Pd Pd Pd Si Si Si Si Pd Pd Pd Pd Si Si Si Si Pd Pd Pd Pd Si Si", "substrate_atoms": 90, "positions_from_the_learned_potential_A": [[4.03, 0.0, 6.8], [4.71, 2.54, 7.05], [3.36, 4.7, 7.05], [2.85, 2.88, 7.76], [5.22, 4.37, 7.76], [0.07, 0.79, 7.71], [2.61, 6.45, 7.71], [2.08, 1.1, 8.42], [0.61, 6.15, 8.42], [1.34, 3.62, 8.81], [4.03, 3.62, 9.31], [3.26, 6.16, 9.6], [4.81, 1.08, 9.59], [5.23, 6.47, 10.31], [2.84, 0.78, 10.3], [2.52, 4.39, 10.34], [0.17, 2.85, 10.34], [0.61, 4.71, 11.08], [2.08, 2.53, 11.08], [1.35, 7.24, 11.36], [4.04, 0.0, 11.89], [4.77, 2.53, 12.18], [3.3, 4.72, 12.18], [2.85, 2.85, 12.93], [5.22, 4.4, 12.93], [0.16, 0.77, 12.93], [2.53, 6.47, 12.93], [2.08, 1.1, 13.67], [0.61, 6.15, 13.67], [1.34, 3.62, 13.96], [4.04, 3.62, 14.48], [3.3, 6.15, 14.77], [4.77, 1.1, 14.77], [5.22, 6.47, 15.52], [2.85, 0.77, 15.52], [2.53, 4.4, 15.52], [0.16, 2.85, 15.52], [0.61, 4.72, 16.26], [2.08, 2.53, 16.26], [1.34, 0.0, 16.55], [4.04, 0.0, 17.07], [4.77, 2.53, 17.36], [3.3, 4.72, 17.36], [2.85, 2.85, 18.1], [5.22, 4.4, 18.1], [0.16, 0.77, 18.11], [2.53, 6.47, 18.11], [2.08, 1.1, 18.85], [0.61, 6.15, 18.85], [1.34, 3.62, 19.14], [4.04, 3.62, 19.66], [3.3, 6.15, 19.95], [4.77, 1.1, 19.95], [5.22, 6.47, 20.69], [2.85, 0.77, 20.69], [2.53, 4.4, 20.69], [0.16, 2.85, 20.69], [0.61, 4.72, 21.44], [2.08, 2.53, 21.44], [1.34, 0.0, 21.73], [4.04, 0.0, 22.25], [4.77, 2.53, 22.54], [3.3, 4.72, 22.54], [2.85, 2.85, 23.28], [5.22, 4.4, 23.28], [0.16, 0.77, 23.28], [2.53, 6.47, 23.28], [2.08, 1.1, 24.03], [0.61, 6.15, 24.03], [1.35, 3.63, 24.33], [4.05, 3.62, 24.84], [3.28, 6.14, 25.13], [4.77, 1.09, 25.14], [5.22, 6.46, 25.87], [2.83, 0.75, 25.88], [2.54, 4.4, 25.88], [0.18, 2.85, 25.88], [0.63, 4.71, 26.61], [2.09, 2.52, 26.62], [1.33, 7.21, 26.85], [4.0, 7.24, 27.43], [4.8, 2.5, 27.72], [3.37, 4.72, 27.76], [2.95, 2.89, 28.45], [5.22, 4.27, 28.58], [0.13, 0.77, 28.47], [2.69, 6.42, 28.62], [2.09, 1.12, 29.19], [0.58, 6.1, 29.33], [1.39, 3.48, 29.58], [3.62, 3.83, 41.2], [2.71, 0.21, 41.2], [4.51, 1.65, 40.46], [1.82, 5.27, 40.47], [4.46, 5.99, 40.2], [1.87, 2.37, 40.2], [0.08, 3.83, 39.55], [0.87, 0.21, 39.55], [3.56, 2.27, 38.37], [2.76, 5.9, 38.37], [4.54, 0.1, 37.6], [1.79, 3.72, 37.6], [4.49, 4.39, 37.28], [1.84, 0.77, 37.28], [0.06, 2.22, 36.52], [0.89, 5.84, 36.52], [3.58, 0.65, 35.41], [2.74, 4.22, 35.4], [4.54, 5.68, 34.69], [1.79, 2.1, 34.64], [4.48, 2.75, 34.25], [1.85, 6.34, 34.39], [0.02, 0.55, 33.57], [0.85, 4.22, 33.49], [3.66, 6.26, 32.49], [2.8, 2.77, 32.34], [4.6, 4.14, 31.58], [1.88, 0.61, 32.09], [4.55, 1.11, 31.34], [1.93, 4.92, 31.54], [4.46, 6.16, 30.15], [1.11, 1.99, 30.31]], "relaxed_positions_A": [[4.03, 0.0, 6.8], [4.71, 2.54, 7.05], [3.36, 4.7, 7.05], [2.85, 2.88, 7.76], [5.22, 4.37, 7.76], [0.07, 0.79, 7.71], [2.61, 6.45, 7.71], [2.08, 1.1, 8.42], [0.61, 6.15, 8.42], [1.34, 3.62, 8.81], [4.03, 3.62, 9.31], [3.26, 6.16, 9.6], [4.81, 1.08, 9.59], [5.23, 6.47, 10.31], [2.84, 0.78, 10.3], [2.52, 4.39, 10.34], [0.17, 2.85, 10.34], [0.61, 4.71, 11.08], [2.08, 2.53, 11.08], [1.35, 7.24, 11.36], [4.04, 0.0, 11.89], [4.77, 2.53, 12.18], [3.3, 4.72, 12.18], [2.85, 2.85, 12.93], [5.22, 4.4, 12.93], [0.16, 0.77, 12.93], [2.53, 6.47, 12.93], [2.08, 1.1, 13.67], [0.61, 6.15, 13.67], [1.34, 3.62, 13.96], [4.04, 3.62, 14.48], [3.3, 6.15, 14.77], [4.77, 1.1, 14.77], [5.22, 6.47, 15.52], [2.85, 0.77, 15.52], [2.53, 4.4, 15.52], [0.16, 2.85, 15.52], [0.61, 4.72, 16.26], [2.08, 2.53, 16.26], [1.34, 0.0, 16.55], [4.04, 0.0, 17.07], [4.77, 2.53, 17.36], [3.3, 4.72, 17.36], [2.85, 2.85, 18.1], [5.22, 4.4, 18.1], [0.16, 0.77, 18.11], [2.53, 6.47, 18.11], [2.08, 1.1, 18.85], [0.61, 6.15, 18.85], [1.34, 3.62, 19.14], [4.04, 3.62, 19.66], [3.3, 6.15, 19.95], [4.77, 1.1, 19.95], [5.22, 6.47, 20.69], [2.85, 0.77, 20.69], [2.53, 4.4, 20.69], [0.16, 2.85, 20.69], [0.61, 4.72, 21.44], [2.08, 2.53, 21.44], [1.34, 0.0, 21.73], [4.04, 0.0, 22.25], [4.77, 2.53, 22.54], [3.3, 4.72, 22.54], [2.85, 2.85, 23.28], [5.22, 4.4, 23.28], [0.16, 0.77, 23.28], [2.53, 6.47, 23.28], [2.08, 1.1, 24.03], [0.61, 6.15, 24.03], [1.35, 3.63, 24.31], [4.05, 3.62, 24.83], [3.28, 6.13, 25.12], [4.77, 1.09, 25.12], [5.21, 6.46, 25.85], [2.82, 0.74, 25.87], [2.53, 4.39, 25.87], [0.18, 2.85, 25.87], [0.64, 4.7, 26.6], [2.09, 2.5, 26.6], [1.33, 7.19, 26.84], [3.99, 7.23, 27.42], [4.8, 2.5, 27.69], [3.37, 4.7, 27.74], [2.94, 2.89, 28.44], [5.22, 4.26, 28.55], [0.14, 0.76, 28.43], [2.71, 6.39, 28.64], [2.06, 1.11, 29.18], [0.53, 6.08, 29.3], [1.39, 3.47, 29.57], [3.62, 3.9, 41.26], [2.71, 0.28, 41.26], [4.51, 1.72, 40.52], [1.81, 5.34, 40.53], [4.45, 6.06, 40.26], [1.87, 2.44, 40.26], [0.08, 3.9, 39.61], [0.87, 0.28, 39.61], [3.56, 2.35, 38.43], [2.76, 5.97, 38.43], [4.54, 0.17, 37.66], [1.78, 3.79, 37.66], [4.48, 4.46, 37.34], [1.84, 0.84, 37.34], [0.05, 2.29, 36.58], [0.89, 5.91, 36.58], [3.56, 0.68, 35.44], [2.74, 4.27, 35.44], [4.54, 5.74, 34.73], [1.78, 2.15, 34.69], [4.48, 2.8, 34.33], [1.85, 6.36, 34.41], [0.02, 0.6, 33.57], [0.84, 4.23, 33.47], [3.64, 6.29, 32.5], [2.79, 2.81, 32.36], [4.59, 4.13, 31.6], [1.88, 0.66, 32.12], [4.54, 1.11, 31.32], [1.92, 4.97, 31.55], [4.44, 6.14, 30.17], [1.11, 1.98, 30.32]], "largest_force_eV_per_A": 0.023}, "notes_on_the_results": {"warnings": ["Alone, the slab of Rh₂O₃ has states deep in its gap, as a face that isn't fully reconstructed does. Its bare levels, the dipole and the work may therefore be far from a real surface's, and so may the line-up where the crystals hardly bond."]}, "run_times": ["structure search with the learned potential PET-MAD and D3 (122 atoms): 272 s on 16 vCPUs (AMD EPYC).", "r²SCAN+rVV10 potentials and edges of a bulk crystal in our DFT code (20 atoms): 10 s on 16 vCPUs (AMD EPYC).", "HSE06 band edges of a bulk crystal in our DFT code (20 atoms): 6 s on 60 vCPUs (AMD EPYC).", "r²SCAN+rVV10 relaxation of a slab in our DFT code, 3 runs (32 to 122 atoms): 80 to 449 s each on 16 vCPUs (AMD EPYC, Intel Xeon).", "r²SCAN+rVV10 single point of a slab in our DFT code, 3 runs (32 to 122 atoms): 56 to 600 s each on 16 vCPUs (AMD EPYC, Intel Xeon)."]}